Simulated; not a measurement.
{"material": "I4₁/amd YSi₂(001) on Fdd2 PdF₄(100)", "family": "metals on semiconductors and insulators", "design": {"substrate": "PdF4", "film": "YSi2", "fit": 1}, "method": "Our DFT code. r²SCAN+rVV10 with PAW at 480 eV and a dipole correction, on two stoichiometric slabs that meet at one interface, in vacuum. A metal's slab is about 12 Å thick, and another's about 18 to 22 Å, or less in the densest crystals. The learned potential PET-MAD, with D3, thins the strained film, relaxes each slab's far face, and searches the placings of a few stored endings. It moves a magnetic metal, and some other magnets, only as a whole, and those thin as a usual metal does. For up to three pairs of endings, DFT then relaxes up to 6 Å on each side of the interface, with the rest of the film rigid, and the same atoms of each slab alone. The values are those of the pair with the highest work of separation less the cost of its two cuts, which is the potential's less what the bare slabs gain in DFT. Band edges are the unstrained bulk crystals' in HSE06, plus spin–orbit shifts from r²SCAN in VASP where an element is as heavy as Cu (in a magnet, only with Se, Br, Te or I). They are lined up by the atoms' potentials in each slab's middle, and followed to the interface along any field there. Where a metal's carriers enter r²SCAN's own bands, they are read just behind the relaxed atoms. The crystals were relaxed once beforehand in VASP's r²SCAN+rVV10, and PET-MAD ranked their faces.", "check_against_measurements": {"summary": "The barriers were compared with published measurements on 249 pairs, whatever face was measured and with a pair's two barriers related by its measured gap, and were 0.45 eV off for electrons and 0.53 for holes (root mean square), with the largest misses on wide gaps. Their differences between two substrates under one metal beat predicting none, though for electrons only narrowly without the gaps of over 5 eV, but those between two metals on one substrate didn't: they were 0.44 eV off against 0.38, though 70% of those measured at 0.2 eV or more had the right sign. The works were compared with those of 62 pairs, mostly from liquid drops on ceramics or glass and then raised by 28% (the median by which the solid metals' calculated surface energies exceed their liquids' measured surface tensions), and were 0.76 J/m² too high on average, most of all on nitrides, SiC and diamond, and their differences were worse than predicting none (1.04 against 0.54 J/m²). The dipole is unchecked. Where two metals' barriers were calculated to differ by 0.65 eV or more, the measured difference was typically a third of that, so a ranking of metals is the calculation's, and may not hold in real contacts. The 25 electron barriers that were calculated at 0.6 eV or less, with 1.5 eV or more for holes, were 0.5 eV too low on average. About a fifth of the library was added after this comparison: most of its magnets, ordered alloys and semimetals, every crystal of over 24 atoms, and those with Pr, Nd or a noble gas. Eleven electron barriers with those metals, seven of them Cr's, were then 0.77 eV off, or 0.43 without Cr on BN, which was 2.2 eV too low. Three more were stopped unfinished.", "properties": {"electron barrier": {"bar": "missed, with an error in a change of substrate of 0.63 eV, against a bar of 0.40 and 1.31 for predicting no change", "least_change_taken_as_resolved": "0.65 eV"}, "hole barrier": {"bar": "missed, with an error in a change of substrate of 0.80 eV, against a bar of 0.40 and 1.71 for predicting no change", "least_change_taken_as_resolved": "0.8 eV"}}, "failed": {"a barrier's change between two metals on one substrate": "an error of 0.44 eV, against a bar of 0.40 and 0.38 for predicting no change", "work of separation": "an error in a change of 1.04 J/m², against a bar of 0.45 and 0.54 for predicting no change"}}, "known_limit": "Against measurements of liquid metals on crystals with a gap, this method's works of separation did worse than predicting no change. They are those of ideal, clean faces, and can be many times the measured ones, above all on diamond, SiC and nitrides.", "no_result": "In the learned potential PET-MAD the two crystals' atoms mix at once, so the search found no abrupt interface.", "run_times": ["r²SCAN+rVV10 potentials and edges of a bulk crystal in our DFT code (10 atoms): 9 s on 16 vCPUs (AMD EPYC).", "HSE06 band edges of a bulk crystal in our DFT code (10 atoms): 19 s on 16 vCPUs (Intel Xeon)."]}